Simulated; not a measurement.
{"formula": "Ag4BiP10", "space_group": "R3m", "property": "plasma frequency and Fermi velocity", "method": {"name": "r²SCAN", "program": "The DFT code and BoltzTraP2 26.3.1", "known_error": "In our tests on 28 metals, its plasma frequencies missed the measured ones by 13% in the median and were mostly too high, most of all in the magnets Fe and FeSn, at 1.7 and 2.6 times the measured."}, "notes": ["BoltzTraP2 interpolated the bands from 85 irreducible k-points. The sums over the Fermi surface are at 300 K, without spin–orbit coupling. The plasma frequency is Drude's, unscreened. All electrons are taken to have one mean free path λ, which isn't calculated. Correlations that make electrons heavier are left out."], "structure": {"cell": {"a": 7.589, "c": 18.861}, "sites": [["Ag", "3a", 0, 0, 0], ["Ag", "9b", 0.144, 0.856, 0.4624], ["Bi", "3a", 0, 0, 0.5866], ["P", "3a", 0, 0, 0.1318], ["P", "9b", 0.15, 0.85, 0.3302], ["P", "9b", 0.176, 0.824, 0.8357], ["P", "9b", 0.1758, 0.8242, 0.9517]], "relaxed_in": "r²SCAN", "starting_structure": "a guess, made by putting other elements into another crystal's structure, and relaxing or resizing it with learned potentials"}, "values": {"plasma_frequency_eV": 2.16, "rms_fermi_velocity_1e5_m_per_s": 4.72, "resistivity_times_mean_free_path_1e-16_ohm_m2": 51.9, "lowest_plasma_frequency_eV": 1.49, "highest_plasma_frequency_eV": 2.42, "resistivity_times_mean_free_path_along_best_axis_1e-16_ohm_m2": 42.1, "resistivity_times_mean_free_path_along_worst_axis_1e-16_ohm_m2": 96.8}, "ground_state": {"method": "r²SCAN", "program": "dft", "energy_above_hull_meV_per_atom": 33, "magnetic_order": "none"}, "notes_on_the_results": {"notes": ["The plasma frequency is 2.42 eV in the ab plane and 1.49 along c, with a root mean square of 2.16. On their own k-mesh, these sums have 0.17 states per eV and atom at the Fermi level.", "The resistivity times λ is 42.1 × 10⁻¹⁶ Ω m² in the ab plane and 96.8 along c, with a harmonic mean of 51.9."]}, "run_times": {"this_property": ["r²SCAN single point with band energies, 3 runs (15 atoms, 196 k-points): from 9 s (bands at 32 k-points) to 53 s (bands at 320 k-points) on 16 vCPUs (AMD EPYC), summing to 76 s.", "BoltzTraP2, band interpolation and Boltzmann transport, 2 runs (15 atoms, 4 bands): 2 s (85 irreducible k-points) and 3 s (32 irreducible k-points) on 4 vCPUs (Intel Xeon).", "Together these used 21 vCPU-minutes."]}}